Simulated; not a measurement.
{"material": "I4/mcm SrS₂(112) on P31c Ge₃N₄(10-10)", "family": "junctions of semiconductors and insulators", "design": {"substrate": "Ge3N4", "film": "SrS2", "fit": 1}, "method": "One abrupt interface between two stoichiometric slabs in vacuum, at 0 K, with the film strained to the substrate. Indices are on the axes of each space group's standard setting. Each crystal was relaxed beforehand in r²SCAN+rVV10 in VASP. The learned potential PET-MAD ranked its faces and endings, and with D3 chose the arrangement, and but for magnetic metals and some other magnets set the film's thinning and inner displacements and each slab's far face, which DFT holds as they are. r²SCAN+rVV10 in our DFT code (PAW, 480 eV, dipole correction) relaxed up to 6 Å on each side of the interface, and the same atoms of each slab alone, for up to three pairs of endings. The values are those of the pair with the highest work of separation less the cost of its two cuts, which is the potential's less what the bare slabs gain in DFT. Band edges are those of the unstrained bulk crystals in HSE06, plus any spin–orbit shift from r²SCAN in VASP, lined up by the atoms' potentials in each slab's middle, and followed to the interface along any field there.", "check_against_measurements": {"summary": "The valence offsets were compared with published measurements on 103 pairs, whatever face was measured, and the conduction offsets on 40, many of them derived from measured gaps. They were 0.91 and 0.93 eV off (root mean square). Half of the valence offsets were within 0.38 eV, but 19 missed by over 1 eV, and the worst by 3.9 eV. Sorted afterwards, those with a face that is said to be made neutral by a partly filled plane, or with a warning of a field, did no better than predicting no change, and those with a gap of over 6 eV were about 1.2 eV off. The work and the dipole are unchecked. About a fifth of the library was added after this comparison: most of its magnets, ordered alloys and semimetals, every crystal of over 24 atoms, and those with Pr, Nd or a noble gas.", "properties": {"valence offset": {"bar": "missed, with a mean error in a change of 0.92 eV, against a bar of 0.35 and 1.76 for predicting no change", "least_change_taken_as_resolved": "0.95 eV"}, "conduction offset": {"bar": "missed, with a mean error in a change of 0.70 eV, against a bar of 0.35 and 1.42 for predicting no change", "least_change_taken_as_resolved": "0.95 eV"}}}, "known_limit": "Our DFT code often warns that a k-mesh, which is shifted off Γ, lacks the crystal's symmetry. For 107 bulk crystals with that warning, the HSE06 gaps were within 0.1 eV of VASP's. Its effect on the slabs is untested.", "warnings": ["Only those faces of Ge₃N₄ that have small cells were tried, so it may have one of lower energy.", "Nothing tests how far the two crystals would react in time, or whether this interface could be grown. Other faces, endings or oxygen contents can give very different values."], "caution": "Some of these results are doubtful; see the notes after them.", "substrate": {"formula": "Ge3N4", "space_group": "P31c", "lattice_lengths_A": [8.207, 8.207, 5.936], "face": "(10-10)", "cells_in_the_ending": 1, "outer_planes_before_relaxing": "Ge, GeN at 0.7 Å, N₄ at 1.3 Å, Ge at 1.8 Å (the cut goes through a plane of Ge₂, and leaves it partly filled, with Ge)", "on_the_relaxed_bare_face": "each element's outermost atom lies at a depth of 0.0 Å for Ge and 0.1 Å for N", "hse06_gap_eV": 3.82, "r2scan_rvv10_gap_without_spin_orbit_coupling_eV": 2.77, "spin_orbit_coupling_included": true, "bare_ionisation_energy_eV": 6.61, "bare_electron_affinity_eV": 2.78}, "film": {"formula": "SrS2", "space_group": "I4/mcm", "lattice_lengths_A": [6.103, 6.103, 7.635], "face": "(112)", "cells_in_the_ending": 1, "outer_planes_before_relaxing": "S, Sr₂S₂ at 0.7 Å, S at 1.4 Å, S at 2.9 Å", "on_the_relaxed_bare_face": "each element's outermost atom lies at a depth of 0.0 Å for S and 0.8 Å for Sr", "note": "The lattice lengths are the unstrained crystal's, and the bare levels the strained film's.", "hse06_gap_eV": 2.38, "r2scan_rvv10_gap_without_spin_orbit_coupling_eV": 1.68, "spin_orbit_coupling_included": true, "bare_ionisation_energy_eV": 4.25, "bare_electron_affinity_eV": 1.88}, "fit": "1 cell of SrS₂(112) on 1 of Ge₃N₄(10-10), with [11-1] along [0001], in 48.7 Å² and 126 atoms; the film is strained by +3.0% and −4.9% in the plane and +0.1% along its normal", "values": {"valence_offset_eV": 1.2, "conduction_offset_eV": -0.25, "work_of_separation_J_per_m2": 1.71, "shortest_distance_across_A": 2.3, "interface_dipole_eV": -1.16, "alignment": "straddling (type I), with the lower conduction edge in SrS₂ and the higher valence edge in SrS₂"}, "standard_errors": {}, "definitions": {"valence_offset_eV": "The film's valence edge less the substrate's.", "conduction_offset_eV": "The film's conduction edge less the substrate's.", "work_of_separation_J_per_m2": "The energy to part the interface into two relaxed slabs, with the film still strained.", "shortest_distance_across_A": "The shortest distance between an atom of the substrate and one of the film.", "interface_dipole_eV": "How far joining raises the film's levels against the substrate's, from where a common vacuum level puts them."}, "search": ["the learned potential PET-MAD, with D3's dispersion, relaxed 32 placings, and has a work of separation of 1.72 J/m² for this one", "Ge₃N₄ ends, before relaxing and in one cell of its face, in Ge, GeN at 0.7 Å, N₄ at 1.3 Å, Ge at 1.8 Å (the cut goes through a plane of Ge₂, and leaves it partly filled, with Ge)", "SrS₂ ends, before relaxing and in one cell of its face, in S, Sr₂S₂ at 0.7 Å, S at 1.4 Å, S at 2.9 Å"], "other_endings": [], "bonding": "shortest distance across 2.30 Å (S–Ge, the film's atom first); contacts within 1.17 times their covalent radii and 0.7 Å of both atoms' shortest: S–Ge 4.1 per nm² at 2.30–2.61 Å, Sr–N 6.2 per nm² at 2.43–2.98 Å", "structure": {"cell_A": [[5.936, 0.0, 0.0], [0.0, 8.207, 0.0], [0.0, 0.0, 53.76]], "symbols": "Ge Ge N N N N N Ge Ge Ge Ge N N N N N N Ge Ge Ge Ge N N N N N Ge Ge Ge Ge N N N N N Ge Ge Ge Ge N N N N N N Ge Ge Ge Ge N N N N N Ge Ge Ge Ge N N N N N Ge Ge Ge Ge N N N N N N Ge Ge Ge Ge N N N N N Ge Ge S Sr Sr S S S S Sr Sr S S S S Sr Sr S S S S Sr Sr S S S S Sr Sr S S S S Sr Sr S S S S Sr Sr S S S", "substrate_atoms": 84, "positions_from_the_learned_potential_A": [[5.86, 0.8, 6.69], [2.75, 2.47, 7.38], [1.71, 1.06, 6.83], [4.51, 1.73, 7.32], [2.25, 4.08, 7.04], [0.11, 7.28, 7.27], [3.15, 6.63, 7.66], [1.81, 7.74, 7.93], [4.75, 6.83, 8.49], [4.68, 1.7, 9.23], [2.81, 4.95, 8.5], [4.6, 5.16, 9.22], [3.07, 2.53, 9.33], [1.7, 0.0, 9.7], [4.73, 8.18, 9.74], [0.21, 2.6, 9.74], [1.56, 5.28, 9.88], [5.91, 4.37, 10.22], [1.73, 1.73, 10.28], [1.75, 6.82, 10.86], [4.73, 7.85, 11.51], [0.26, 6.89, 11.93], [3.23, 6.92, 11.94], [5.56, 4.1, 12.04], [1.62, 1.78, 12.11], [4.58, 1.23, 12.43], [5.93, 2.44, 12.72], [5.93, 5.53, 13.14], [2.97, 1.42, 13.3], [2.97, 6.54, 13.73], [1.62, 5.33, 14.02], [4.58, 5.88, 14.34], [2.6, 8.21, 14.41], [0.26, 2.81, 14.51], [3.23, 2.78, 14.52], [1.76, 3.77, 14.98], [4.73, 2.71, 15.59], [4.73, 5.83, 16.17], [2.97, 0.25, 16.19], [4.58, 1.1, 16.46], [3.23, 6.72, 16.76], [1.77, 4.1, 16.78], [4.73, 4.1, 16.78], [0.26, 6.72, 16.8], [1.62, 1.1, 17.1], [5.93, 0.25, 17.36], [1.76, 5.83, 17.39], [1.76, 2.71, 17.97], [4.73, 3.77, 18.58], [0.26, 2.78, 19.03], [3.23, 2.81, 19.05], [5.56, 0.0, 19.15], [1.62, 5.88, 19.22], [4.58, 5.33, 19.54], [5.93, 6.54, 19.83], [5.93, 1.42, 20.25], [2.97, 5.53, 20.41], [2.97, 2.44, 20.84], [1.62, 1.23, 21.13], [4.58, 1.78, 21.44], [2.6, 4.1, 21.52], [0.26, 6.92, 21.61], [3.23, 6.89, 21.63], [1.76, 7.85, 22.05], [4.72, 6.83, 22.69], [4.71, 1.75, 23.26], [2.94, 4.38, 23.34], [4.54, 5.29, 23.69], [3.19, 2.62, 23.84], [1.74, 8.17, 23.82], [4.69, 0.03, 23.85], [0.13, 2.56, 24.19], [1.65, 5.2, 24.37], [5.82, 4.94, 24.99], [1.75, 1.68, 24.35], [1.78, 6.88, 25.14], [4.73, 7.77, 25.62], [0.13, 6.62, 25.97], [3.09, 7.34, 26.31], [5.39, 4.04, 26.51], [1.53, 1.62, 26.18], [4.72, 1.06, 26.77], [5.79, 2.39, 26.1], [2.86, 0.88, 27.14], [5.37, 3.21, 47.07], [3.37, 1.19, 46.24], [3.37, 5.23, 46.25], [0.36, 0.16, 46.34], [0.37, 6.26, 46.33], [1.06, 3.21, 45.74], [2.87, 7.31, 44.16], [0.67, 5.26, 43.49], [0.67, 1.16, 43.49], [3.61, 4.26, 43.47], [3.62, 2.16, 43.47], [4.46, 7.32, 42.77], [0.2, 3.21, 41.29], [3.96, 1.16, 40.61], [3.97, 5.26, 40.62], [0.99, 0.16, 40.62], [1.0, 6.26, 40.61], [1.8, 3.21, 39.93], [3.53, 7.31, 38.43], [1.36, 5.26, 37.75], [1.36, 1.15, 37.75], [4.32, 4.26, 37.75], [4.33, 2.16, 37.75], [5.13, 7.31, 37.07], [0.92, 3.21, 35.57], [4.69, 1.16, 34.88], [4.69, 5.26, 34.89], [1.72, 0.16, 34.89], [1.73, 6.26, 34.88], [2.52, 3.21, 34.2], [4.22, 7.33, 32.67], [2.05, 5.26, 31.99], [2.0, 1.18, 32.1], [5.03, 4.27, 31.95], [4.96, 2.18, 32.1], [5.8, 7.26, 31.28], [1.54, 3.22, 29.85], [5.36, 1.23, 29.36], [5.37, 5.34, 28.56], [2.44, 0.07, 29.26], [2.4, 6.22, 29.17], [3.17, 3.09, 28.55]], "relaxed_positions_A": [[5.86, 0.8, 6.69], [2.75, 2.47, 7.38], [1.71, 1.06, 6.83], [4.51, 1.73, 7.32], [2.25, 4.08, 7.04], [0.11, 7.28, 7.27], [3.15, 6.63, 7.66], [1.81, 7.74, 7.93], [4.75, 6.83, 8.49], [4.68, 1.7, 9.23], [2.81, 4.95, 8.5], [4.6, 5.16, 9.22], [3.07, 2.53, 9.33], [1.7, 0.0, 9.7], [4.73, 8.18, 9.74], [0.21, 2.6, 9.74], [1.56, 5.28, 9.88], [5.91, 4.37, 10.22], [1.73, 1.73, 10.28], [1.75, 6.82, 10.86], [4.73, 7.85, 11.51], [0.26, 6.89, 11.93], [3.23, 6.92, 11.94], [5.56, 4.1, 12.04], [1.62, 1.78, 12.11], [4.58, 1.23, 12.43], [5.93, 2.44, 12.72], [5.93, 5.53, 13.14], [2.97, 1.42, 13.3], [2.97, 6.54, 13.73], [1.62, 5.33, 14.02], [4.58, 5.88, 14.34], [2.6, 8.21, 14.41], [0.26, 2.81, 14.51], [3.23, 2.78, 14.52], [1.76, 3.77, 14.98], [4.73, 2.71, 15.59], [4.73, 5.83, 16.17], [2.97, 0.25, 16.19], [4.58, 1.1, 16.46], [3.23, 6.72, 16.76], [1.77, 4.1, 16.78], [4.73, 4.1, 16.78], [0.26, 6.72, 16.8], [1.62, 1.1, 17.1], [5.93, 0.25, 17.36], [1.76, 5.83, 17.39], [1.76, 2.71, 17.97], [4.73, 3.77, 18.58], [0.26, 2.78, 19.03], [3.23, 2.81, 19.05], [5.56, 0.0, 19.15], [1.62, 5.88, 19.22], [4.58, 5.33, 19.54], [5.93, 6.54, 19.83], [5.93, 1.42, 20.25], [2.97, 5.53, 20.41], [2.97, 2.44, 20.84], [1.62, 1.23, 21.13], [4.58, 1.78, 21.44], [2.6, 4.1, 21.52], [0.26, 6.92, 21.61], [3.23, 6.89, 21.63], [1.76, 7.85, 22.06], [4.72, 6.83, 22.7], [4.72, 1.76, 23.27], [2.93, 4.39, 23.35], [4.53, 5.3, 23.69], [3.2, 2.63, 23.84], [1.77, 8.17, 23.82], [4.71, 0.03, 23.85], [0.13, 2.56, 24.2], [1.65, 5.22, 24.36], [5.83, 4.94, 24.99], [1.76, 1.68, 24.36], [1.79, 6.88, 25.15], [4.74, 7.78, 25.63], [0.14, 6.62, 25.96], [3.09, 7.35, 26.31], [5.39, 4.05, 26.51], [1.53, 1.59, 26.18], [4.72, 1.06, 26.78], [5.79, 2.39, 26.12], [2.86, 0.88, 27.16], [5.35, 3.21, 47.08], [3.36, 1.18, 46.25], [3.36, 5.23, 46.25], [0.35, 0.16, 46.34], [0.36, 6.26, 46.34], [1.05, 3.21, 45.74], [2.86, 7.31, 44.16], [0.65, 5.26, 43.49], [0.66, 1.15, 43.5], [3.6, 4.26, 43.48], [3.61, 2.16, 43.47], [4.45, 7.31, 42.78], [0.18, 3.2, 41.3], [3.95, 1.16, 40.62], [3.95, 5.25, 40.62], [0.98, 0.15, 40.62], [0.99, 6.26, 40.62], [1.78, 3.21, 39.94], [3.51, 7.31, 38.44], [1.34, 5.26, 37.76], [1.35, 1.15, 37.76], [4.31, 4.26, 37.76], [4.32, 2.15, 37.75], [5.11, 7.31, 37.08], [0.91, 3.2, 35.57], [4.67, 1.16, 34.89], [4.68, 5.25, 34.9], [1.7, 0.15, 34.9], [1.71, 6.26, 34.89], [2.51, 3.21, 34.21], [4.2, 7.35, 32.68], [2.04, 5.26, 32.0], [1.99, 1.19, 32.1], [5.03, 4.28, 31.94], [4.93, 2.18, 32.12], [5.79, 7.25, 31.28], [1.52, 3.23, 29.85], [5.35, 1.23, 29.38], [5.33, 5.35, 28.56], [2.45, 0.07, 29.27], [2.35, 6.21, 29.19], [3.16, 3.09, 28.54]], "largest_force_eV_per_A": 0.047}, "notes_on_the_results": {"warnings": ["Alone, the slab of Ge₃N₄ has states deep in its gap, as a face that isn't fully reconstructed does. Its bare levels, the dipole and the work may therefore be far from a real surface's, and so may the line-up where the crystals hardly bond."]}, "run_times": ["structure search with the learned potential PET-MAD and D3 (126 atoms): 514 s on 16 vCPUs (AMD EPYC).", "r²SCAN+rVV10 potentials and edges of a bulk crystal in our DFT code, 2 runs (6 to 28 atoms): 5 to 26 s each on 16 vCPUs (AMD EPYC).", "HSE06 band edges of a bulk crystal in our DFT code (28 atoms): 16 s on 60 vCPUs (AMD EPYC).", "HSE06 band edges of a bulk crystal in our DFT code (6 atoms): 10 s on 16 vCPUs (AMD EPYC).", "r²SCAN+rVV10 relaxation of a slab in our DFT code, 3 runs (42 to 126 atoms): 80 to 227 s each on 16 vCPUs (AMD EPYC, Intel Xeon).", "r²SCAN+rVV10 single point of a slab in our DFT code, 3 runs (42 to 126 atoms): 28 to 173 s each on 16 vCPUs (AMD EPYC, Intel Xeon)."]}